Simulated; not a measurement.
{"formula": "Fr2CuMnS4", "space_group": "Fddd", "property": "band gap", "method": {"name": "HSE06, without phonons or spin–orbit coupling, but for the values that name the coupling", "program": "dft", "known_error": "In our tests on 44 magnetic insulators of 3d metals, HSE06 missed the measured gap, mostly an edge of absorption, by 0.7 eV on average, and was usually too wide."}, "notes": ["The least direct gap is taken within one spin.", "HSE06's band edges were sought on its k-mesh, at points where the ground state's bands lie at or near their edges, and where its own levels pointed to a narrower gap. So a place that symmetry doesn't fix is usually taken from those bands, and is only rough.", "HSE06 can hold up moments and open a false gap in a compound that is really a metal, as many with one d electron or a mixed valence are.", "That is with the moments along c, and is only an estimate, since a magnet's band edges may be other states in the two methods.", "Coordinates of k are in the reciprocal axes of the conventional cell.", "The remaining notes are on the crystal's structure and ground state.", "Nearly all the compounds of Fr from which the hull is built are copies of like elements' compounds, so a missing competing phase is likelier than usual.", "r²SCAN+rVV10 can choose the wrong magnetic order, or give one to a crystal that really has none."], "caution": "The crystal's structure or ground state is in some doubt; see the notes after the results.", "structure": {"origin_choice": 2, "cell": {"a": 5.546, "b": 13.854, "c": 24.305}, "sites": [["Fr", "16g", 0.125, 0.125, 0.3012], ["Cu", "8a", 0.125, 0.125, 0.125], ["Mn", "8b", 0.125, 0.125, 0.625], ["S", "32h", 0.1056, 0.2874, 0.8254]], "relaxed_in": "r²SCAN+rVV10", "starting_structure": "a guess, made by putting other elements into another crystal's structure, with its cell estimated from like compounds, by learned potentials and a fit to DFT's volumes"}, "values": {"band_gap_eV": 0.83, "gap_type": "indirect", "valence_top_at": "zone-boundary point k = (0.5, 0.5, 0.5)", "conduction_bottom_at": "near k = (0.05, 1, 1)", "least_direct_gap_eV": 1.0, "least_direct_gap_at": "zone-boundary point k = (0.5, 0.5, 0.5)", "band_gap_with_spin_orbit_eV": 0.83}, "ground_state": {"method": "r²SCAN+rVV10", "program": "dft", "energy_above_hull_meV_per_atom": 17, "band_gap_eV": 0.4, "band_gap_with_spin_orbit_eV": 0.4, "magnetic_order": "ferromagnetic", "kind_of_order_is_decided_in_this_method": false}, "notes_on_the_results": {"notes": ["Both edges belong to the majority spin.", "Spin–orbit coupling doesn't change the gap in r²SCAN+rVV10 on this structure, and so is taken not to change HSE06's.", "The remaining notes are on the crystal's structure and ground state.", "The magnetic order is undecided, since the lowest states are too close to rank with confidence."]}, "run_times": {"this_property": ["HSE06 single point with band energies, 2 runs (16 atoms, 12 k-points, bands at 6 k-points, spin-polarised): 32 to 54 s each on 32 vCPUs (Intel Xeon).", "PBEsol+U single point, 2 runs (16 atoms, 9 k-points, spin-polarised): 22 to 24 s each on 4 vCPUs (Intel Xeon).", "PBEsol+U search for the lowest filling of the orbitals (16 atoms, 9 k-points, spin-polarised, light settings): 65 s on 4 vCPUs (Intel Xeon).", "Together these used 53 vCPU-minutes."]}}